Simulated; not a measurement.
{"material": "F-43m CdTe(110) on Cmce P(010)", "family": "junctions of semiconductors and insulators", "design": {"substrate": "P", "film": "CdTe", "fit": 1}, "method": "One abrupt interface between two stoichiometric slabs in vacuum, at 0 K, with the film strained to the substrate. Indices are on the axes of each space group's standard setting. Each crystal was relaxed beforehand in r²SCAN+rVV10 in VASP. The learned potential PET-MAD ranked its faces and endings, and with D3 chose the arrangement, and but for magnetic metals and some other magnets set the film's thinning and inner displacements and each slab's far face, which DFT holds as they are. r²SCAN+rVV10 in our DFT code (PAW, 480 eV, dipole correction) relaxed up to 6 Å on each side of the interface, and the same atoms of each slab alone, for up to three pairs of endings. The values are those of the pair with the highest work of separation less the cost of its two cuts, which is the potential's less what the bare slabs gain in DFT. Band edges are those of the unstrained bulk crystals in HSE06, plus any spin–orbit shift from r²SCAN in VASP, lined up by the atoms' potentials in each slab's middle, and followed to the interface along any field there.", "check_against_measurements": {"summary": "The valence offsets were compared with published measurements on 103 pairs, whatever face was measured, and the conduction offsets on 40, many of them derived from measured gaps. They were 0.91 and 0.93 eV off (root mean square). Half of the valence offsets were within 0.38 eV, but 19 missed by over 1 eV, and the worst by 3.9 eV. Sorted afterwards, those with a face that is said to be made neutral by a partly filled plane, or with a warning of a field, did no better than predicting no change, and those with a gap of over 6 eV were about 1.2 eV off. The work and the dipole are unchecked. About a fifth of the library was added after this comparison: most of its magnets, ordered alloys and semimetals, every crystal of over 24 atoms, and those with Pr, Nd or a noble gas.", "properties": {"valence offset": {"bar": "missed, with a mean error in a change of 0.92 eV, against a bar of 0.35 and 1.76 for predicting no change", "least_change_taken_as_resolved": "0.95 eV"}, "conduction offset": {"bar": "missed, with a mean error in a change of 0.70 eV, against a bar of 0.35 and 1.42 for predicting no change", "least_change_taken_as_resolved": "0.95 eV"}}}, "known_limit": "Our DFT code often warns that a k-mesh, which is shifted off Γ, lacks the crystal's symmetry. For 107 bulk crystals with that warning, the HSE06 gaps were within 0.1 eV of VASP's. Its effect on the slabs is untested.", "warnings": ["Nothing tests how far the two crystals would react in time, or whether this interface could be grown. Other faces, endings or oxygen contents can give very different values."], "caution": "Some of these results are doubtful; see the notes after them.", "substrate": {"formula": "P", "space_group": "Cmce", "lattice_lengths_A": [3.287, 10.659, 4.484], "face": "(010)", "cells_in_the_ending": 1, "outer_planes_before_relaxing": "P₂, P₂ at 2.1 Å", "hse06_gap_eV": 0.39, "r2scan_rvv10_gap_without_spin_orbit_coupling_eV": 0.01, "spin_orbit_coupling_included": false, "bare_ionisation_energy_eV": 4.67, "bare_electron_affinity_eV": 4.27}, "film": {"formula": "CdTe", "space_group": "F-43m", "lattice_lengths_A": [6.527, 6.527, 6.527], "face": "(110)", "cells_in_the_ending": 1, "outer_planes_before_relaxing": "CdTe, CdTe at 2.3 Å", "on_the_relaxed_bare_face": "each element's outermost atom lies at a depth of 0.0 Å for Te and 0.8 Å for Cd", "note": "The lattice lengths are the unstrained crystal's, and the bare levels the strained film's.", "hse06_gap_eV": 1.29, "r2scan_rvv10_gap_without_spin_orbit_coupling_eV": 1.17, "spin_orbit_coupling_included": true, "bare_ionisation_energy_eV": 5.42, "bare_electron_affinity_eV": 4.13}, "fit": "1 cell of CdTe(110) on 2 of P(010), with [1-10] along [001], in 29.5 Å² and 60 atoms; the film is strained by +0.7% and −2.9% in the plane and +0.8% along its normal", "values": {"valence_offset_eV": -0.93, "conduction_offset_eV": -0.03, "work_of_separation_J_per_m2": 0.23, "shortest_distance_across_A": 3.61, "interface_dipole_eV": -0.18, "alignment": "between types I and II, as the two conduction edges are nearly level"}, "standard_errors": {"valence_offset_eV": 0.2, "conduction_offset_eV": 0.2, "interface_dipole_eV": 0.2}, "definitions": {"valence_offset_eV": "The film's valence edge less the substrate's.", "conduction_offset_eV": "The film's conduction edge less the substrate's.", "work_of_separation_J_per_m2": "The energy to part the interface into two relaxed slabs, with the film still strained.", "shortest_distance_across_A": "The shortest distance between an atom of the substrate and one of the film.", "interface_dipole_eV": "How far joining raises the film's levels against the substrate's, from where a common vacuum level puts them.", "standard_errors": "Rough allowances for tied endings, a field in a slab, charge in r²SCAN's bands or a semimetal's gap on the k-mesh. They aren't statistical, and leave out the method's own error."}, "search": ["the learned potential PET-MAD, with D3's dispersion, relaxed 32 placings, and has a work of separation of 0.25 J/m² for this one", "P ends, before relaxing and in one cell of its face, in P₂, P₂ at 2.1 Å", "CdTe ends, before relaxing and in one cell of its face, in CdTe, CdTe at 2.3 Å"], "other_endings": [], "bonding": "shortest distance across 3.61 Å (Te–P, the film's atom first); contacts within 1.17 times their covalent radii and 0.7 Å of both atoms' shortest: none", "structure": {"cell_A": [[0.0, 4.484, 0.0], [-6.574, 0.0, 0.0], [0.0, 0.0, 61.44]], "symbols": "P P P P P P P P P P P P P P P P P P P P P P P P P P P P P P P P P P P P P P P P Cd Te Cd Te Cd Te Cd Te Cd Te Cd Te Cd Te Cd Te Cd Te Cd Te", "substrate_atoms": 40, "positions_from_the_learned_potential_A": [[-1.65, 1.89, 6.74], [-3.3, 0.44, 6.73], [-1.65, 2.67, 8.83], [-3.3, 4.14, 8.82], [-3.29, 1.85, 12.04], [-1.64, 0.39, 12.04], [-3.29, 2.63, 14.15], [-1.64, 4.1, 14.15], [-1.64, 1.85, 17.37], [-3.29, 0.39, 17.37], [-1.64, 2.63, 19.48], [-3.29, 4.1, 19.48], [-3.29, 1.85, 22.7], [-1.64, 0.39, 22.7], [-3.29, 2.63, 24.81], [-1.64, 4.1, 24.81], [-1.64, 1.93, 28.04], [-3.28, 0.47, 28.01], [-1.63, 2.72, 30.14], [-3.28, 4.18, 30.11], [-4.94, 1.89, 6.74], [-0.01, 0.44, 6.73], [-4.94, 2.67, 8.83], [-0.01, 4.14, 8.82], [0.0, 1.85, 12.04], [-4.93, 0.39, 12.04], [0.0, 2.63, 14.15], [-4.93, 4.1, 14.15], [-4.93, 1.85, 17.37], [0.0, 0.39, 17.37], [-4.93, 2.63, 19.48], [0.0, 4.1, 19.48], [0.0, 1.85, 22.7], [-4.93, 0.39, 22.7], [0.0, 2.63, 24.81], [-4.93, 4.1, 24.81], [-4.92, 1.94, 28.02], [-6.57, 0.47, 27.99], [-4.92, 2.71, 30.12], [-6.56, 4.19, 30.09], [-3.23, 4.12, 53.87], [-1.86, 1.88, 54.71], [-0.5, 1.88, 52.27], [-5.36, 4.12, 52.11], [-3.7, 4.11, 49.85], [-2.01, 1.87, 49.85], [-0.42, 1.87, 47.52], [-5.3, 4.11, 47.52], [-3.7, 4.11, 45.19], [-2.01, 1.87, 45.19], [-0.42, 1.87, 42.87], [-5.3, 4.11, 42.87], [-3.7, 4.11, 40.54], [-2.01, 1.87, 40.54], [-0.42, 1.87, 38.22], [-5.3, 4.11, 38.21], [-3.77, 4.11, 35.83], [-2.05, 1.87, 35.92], [-0.0, 1.89, 34.08], [-5.14, 4.13, 33.4]], "relaxed_positions_A": [[-1.65, 1.89, 6.74], [-3.3, 0.44, 6.73], [-1.65, 2.67, 8.83], [-3.3, 4.14, 8.82], [-3.29, 1.85, 12.04], [-1.64, 0.39, 12.04], [-3.29, 2.63, 14.15], [-1.64, 4.1, 14.15], [-1.64, 1.85, 17.37], [-3.29, 0.39, 17.37], [-1.64, 2.63, 19.48], [-3.29, 4.1, 19.48], [-3.29, 1.85, 22.7], [-1.64, 0.39, 22.7], [-3.29, 2.63, 24.81], [-1.64, 4.1, 24.81], [-1.63, 1.92, 28.03], [-3.27, 0.45, 28.01], [-1.63, 2.71, 30.15], [-3.27, 4.17, 30.13], [-4.94, 1.89, 6.74], [-0.01, 0.44, 6.73], [-4.94, 2.67, 8.83], [-0.01, 4.14, 8.82], [0.0, 1.85, 12.04], [-4.93, 0.39, 12.04], [0.0, 2.63, 14.15], [-4.93, 4.1, 14.15], [-4.93, 1.85, 17.37], [0.0, 0.39, 17.37], [-4.93, 2.63, 19.48], [0.0, 4.1, 19.48], [0.0, 1.85, 22.7], [-4.93, 0.39, 22.7], [0.0, 2.63, 24.81], [-4.93, 4.1, 24.81], [-4.91, 1.93, 28.01], [-6.56, 0.45, 27.99], [-4.92, 2.69, 30.13], [-6.56, 4.17, 30.11], [-3.24, 4.14, 53.9], [-1.87, 1.9, 54.74], [-0.51, 1.9, 52.3], [-5.37, 4.14, 52.15], [-3.72, 4.12, 49.88], [-2.02, 1.88, 49.88], [-0.43, 1.88, 47.56], [-5.31, 4.12, 47.55], [-3.72, 4.12, 45.23], [-2.02, 1.88, 45.23], [-0.43, 1.88, 42.9], [-5.31, 4.12, 42.9], [-3.72, 4.12, 40.58], [-2.02, 1.88, 40.58], [-0.43, 1.88, 38.25], [-5.31, 4.12, 38.25], [-3.78, 4.13, 35.86], [-2.07, 1.89, 35.96], [-0.01, 1.92, 34.13], [-5.16, 4.16, 33.43]], "largest_force_eV_per_A": 0.042}, "notes_on_the_results": {"warnings": ["r²SCAN all but closes P's gap, so its edges are less sure.", "In r²SCAN's narrower gaps the two crystals' bands overlap, so charge that passes between them may make the offsets too small."]}, "run_times": ["structure search with the learned potential PET-MAD and D3 (60 atoms): 124 s on 16 vCPUs (Intel Xeon).", "r²SCAN+rVV10 potentials and edges of a bulk crystal in our DFT code, 2 runs (2 to 4 atoms): 4 to 6 s each on 16 vCPUs (AMD EPYC).", "HSE06 band edges of a bulk crystal in our DFT code, 2 runs (2 to 4 atoms): 7 to 9 s each on 16 vCPUs (AMD EPYC).", "r²SCAN+rVV10 relaxation of a slab in our DFT code, 3 runs (20 to 60 atoms): 21 to 93 s each on 16 vCPUs (Intel Xeon).", "r²SCAN+rVV10 single point of a slab in our DFT code, 3 runs (20 to 60 atoms): 25 to 79 s each on 16 vCPUs (AMD EPYC, Intel Xeon)."]}